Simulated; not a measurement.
{"property": "local vibrational modes of a defect", "host": "monoclinic HfO₂", "formula": "HfO2", "defect": "an interstitial N paired with an interstitial N", "symbol": "N_i–N_i", "charge": "+2", "space_group_of_the_host": "P2_1/c", "series": ["Local modes of an interstitial N paired with another defect, in monoclinic HfO₂", "Local modes of N_i–N_i in monoclinic HfO₂, by charge", "Local modes of N_i–N_i(+2) across hosts"], "method": "Every value is calculated by DFT, and not measured, in the plane-wave PAW program VASP 6.6.1, and is in the meta-GGA r²SCAN unless it's under another method's name. The cell has 96 sites, on the lattice of r²SCAN in our DFT code, with one mean-value k-point, a cutoff of 500 eV and the PAW files Hf_sv_GW, N_GW_new and O_GW_new. Its charge has a uniform background, and its forces no correction for that. Each run began with a rough one in PBEsol, from neutral atoms, whose mismatch in charge can set off a BRMIX warning there. The form and spin that it starts from were the lowest at this charge in HSE06, in a search of many sites, shapes and spins in our DFT code, on an earlier build, in which this charge is stable for some Fermi levels. That leaves out states whose carrier spreads into the host's bands. Such a search misses a lower form in about 4% of cases. r²SCAN relaxed that start, and moved each light atom (N#2 and N#1) by ±0.02 Å along three axes. The other force constants began as the perfect supercell's in r²SCAN, with guessed springs for new bonds. Those that a local mode needs were then calculated, by further moves along it, until at least 95% of it lay along calculated moves. That analysis is by our own code. To compare methods, the screened hybrid HSE06 and the GGAs PBEsol and RPBE were each set to relax the defect in that cell, and to move it there along the highest of those modes, up to three (only the highest of a degenerate set), allowing for a small change in their shape. All keep that one lattice. Each method's own would change its values. There is no dispersion term, spin–orbit coupling, temperature or zero-point expansion of the lattice.", "lab_check": "For modes of heavier atoms, r²SCAN passed a check against 45 measured lines in semiconductors, with none in an oxide. It found no mode for one. Its harmonic values of the rest were 2.0% off on average and 9% at worst, and its changes between defects in one host were 8% off, with the right sign in 269 of the 270 that were over 3%. HSE06 was about 2% off, and PBEsol and RPBE 3 to 4% too low. Over both H and heavier atoms, 45 isotope shifts were 4.6% off. Most of the measured lines were read in abstracts, reviews and tables, and no mode in a gap of the host's bands was among them.", "known_error": "In 95 defects in oxides, nitrides and other crystals with wide gaps, a cell of about twice this size changed local modes by 0.5% on average and 2.6% at most, but for one that relaxed otherwise. A 2×2×2 k-mesh changed those of about 120 defects by 0.2% on average and 3% at most. Harder PAW files at 950 eV changed 115 defects' modes by 0.5% on average and 7% at most. Moving every atom changed three defects' by at most 0.2%. A mode near a band's edge can count as local in one cell and not in another, and one can be missed if it's weakly localised, above all in a gap, or if it lies mostly on a displaced neighbour. Under 1,000 cm⁻¹ HSE06's values, which come from its forces, are now and then rough. ", "definitions": "A local mode here lies outside the perfect crystal's phonon bands (over 1% above their top, or in a gap and 2.5% clear of them), and has at least 30% of its kinetic energy on the light atoms and their neighbours. The defect's other atoms may have modes of their own, which are given apart, and only where they were calculated and lie over 2% above the bands. The point group is that of the atoms within about 3 Å of the defect, to 0.05 Å. Modes that it makes degenerate are given as one, at their mean, since the cell's shape and its k-points can split them, and can lower the point group too. Wavenumbers are harmonic unless they're called anharmonic, and are for each element's commonest isotope. Whether a mode shows in infrared absorption or Raman scattering isn't calculated. A light atom's force constants and own wavenumbers are with every other atom held, along its three principal axes, and aren't lines of a spectrum. Its quartiles are those of the wavenumbers among which its kinetic energy along that axis is shared once all atoms move. Inside the host's bands these are rough, since they rest mostly on the perfect crystal's force constants, and are no sharp lines. A small v is a vacancy.", "structure_in_r²SCAN": {"shape": "One N lies between the sites, with 1 N at 1.22 Å, 1 O at 1.36 Å and 2 Hf at 2.30 to 2.81 Å. One N lies 0.87 Å from a 3-fold site of O, with 1 N at 1.22 Å, 1 O at 1.31 Å and 4 Hf at 2.12 to 2.93 Å. Those two atoms are 1.22 Å apart. Of the host's other atoms, these have drawn apart: Hf–O from 2.04 to 2.70 Å.", "point_group": "C1", "atoms_Å": {"N#1": "0.000 0.000 0.000", "N#2": "-0.001 -0.994 0.703", "O#3": "-0.721 -1.138 1.783", "O#4": "-0.703 1.075 0.431", "Hf#5": "1.051 -2.836 0.649", "Hf#6": "1.283 -0.416 -1.868", "Hf#7": "-2.447 0.024 1.381", "Hf#8": "0.405 -0.394 3.524"}, "largest_force_left_eV/Å": 0.009}, "electrons_in_r²SCAN": {"net_spin_μB": 0, "least_gap_within_one_spin_at_the_k_point_eV": 3.08, "energies_of_other_net_spins_above_it_unrelaxed_eV": {"2 μB": 3.11}}, "top_of_the_host's_phonon_bands_in_r²SCAN": "820 cm⁻¹, from the force constants of a perfect cell of 144 sites. Those lack the long-range field of the longest longitudinal optical waves, which may lie higher, or in a gap. Without that field a gap among the optical bands can also close, and a mode in it then isn't listed.", "local_modes": [{"r²SCAN_wavenumber_cm⁻¹": 1681, "degeneracy": 1, "lies": "105% above the host's phonon bands", "motion": "It's shared by N#1 and N#2.", "shares_of_its_kinetic_energy": {"N#2": 0.52, "N#1": 0.47}, "moves_for_a_longest_of_1": {"N#1": "0.00 0.80 -0.52", "N#2": "-0.03 -0.79 0.62", "O#3": "0.07 0.01 -0.09"}, "changes_of_bonds_with_those_moves": {"N#1–N#2": 1.95, "N#2–O#3": -0.73, "N#2–Hf#5": -0.66, "N#2–Hf#7": 0.11, "N#2–Hf#8": -0.43, "N#2–Hf#6": 0.71, "N#1–O#4": -0.49, "N#1–Hf#6": -0.28, "N#1–Hf#7": 0.25}, "isotopes_in_r²SCAN": [{"change": "¹⁵N in place of ¹⁴N at N#2 and N#1", "wavenumber_cm⁻¹": 1625, "shift_cm⁻¹": -56.3}], "by_method_cm⁻¹": {"r²SCAN": 1681, "HSE06": 1777, "PBEsol": 1648, "RPBE": 1640, "r²SCAN on a shifted 2×2×2 k-mesh": 1691}, "methods'_range_as_%_of_their_mean": 8.1}, {"r²SCAN_wavenumber_cm⁻¹": 1230, "degeneracy": 1, "lies": "50% above the host's phonon bands", "shares_of_its_kinetic_energy": {"N#2": 0.66, "O#3": 0.29, "N#1": 0.02}, "moves_for_a_longest_of_1": {"N#1": "-0.11 0.13 0.05", "N#2": "0.66 -0.49 -0.57", "O#3": "-0.39 0.05 0.48", "O#4": "-0.05 0.14 -0.03"}, "changes_of_bonds_with_those_moves": {"N#1–N#2": 0.14, "N#2–O#3": 1.39, "N#2–Hf#5": -0.77, "N#2–Hf#7": 0.92, "N#2–Hf#8": 0.57, "N#2–Hf#6": -0.7, "N#1–Hf#6": 0.12, "N#1–Hf#7": -0.11}, "isotopes_in_r²SCAN": [{"change": "¹⁵N in place of ¹⁴N at N#2 and N#1", "wavenumber_cm⁻¹": 1202, "shift_cm⁻¹": -27.8}, {"change": "¹⁸O in place of ¹⁶O at O#3", "wavenumber_cm⁻¹": 1211, "shift_cm⁻¹": -19.1}], "by_method_cm⁻¹": {"r²SCAN": 1230, "HSE06": 1300, "PBEsol": 1216, "RPBE": 1195, "r²SCAN on a shifted 2×2×2 k-mesh": 1232}, "methods'_range_as_%_of_their_mean": 8.5}, {"r²SCAN_wavenumber_cm⁻¹": 1076, "degeneracy": 1, "lies": "31% above the host's phonon bands", "shares_of_its_kinetic_energy": {"N#1": 0.7, "O#4": 0.19, "O#3": 0.09}, "moves_for_a_longest_of_1": {"N#1": "0.62 -0.31 -0.72", "N#2": "-0.08 0.12 0.02", "O#3": "-0.13 -0.09 0.29", "O#4": "-0.31 0.26 0.27"}, "changes_of_bonds_with_those_moves": {"N#2–O#3": 0.27, "N#2–Hf#5": 0.14, "N#2–Hf#7": -0.12, "N#1–O#4": 1.25, "N#1–Hf#6": -1.0, "N#1–Hf#7": 0.9}, "isotopes_in_r²SCAN": [{"change": "¹⁵N in place of ¹⁴N at N#2 and N#1", "wavenumber_cm⁻¹": 1049, "shift_cm⁻¹": -26.1}, {"change": "¹⁸O in place of ¹⁶O at O#4", "wavenumber_cm⁻¹": 1065, "shift_cm⁻¹": -10.7}], "by_method_cm⁻¹": {"r²SCAN": 1076, "HSE06": 1152, "PBEsol": 1068, "RPBE": 1040, "r²SCAN on a shifted 2×2×2 k-mesh": 1077}, "methods'_range_as_%_of_their_mean": 10.4}, {"r²SCAN_wavenumber_cm⁻¹": 956, "degeneracy": 1, "lies": "17% above the host's phonon bands", "shares_of_its_kinetic_energy": {"O#4": 0.31, "N#1": 0.24, "N#2": 0.23, "O#3": 0.19}, "moves_for_a_longest_of_1": {"N#1": "0.06 -0.83 0.42", "N#2": "0.25 -0.86 0.26", "O#3": "0.29 0.25 -0.68", "O#4": "-0.40 0.92 0.01"}, "changes_of_bonds_with_those_moves": {"N#2–O#3": -0.92, "N#2–Hf#5": -0.9, "N#2–Hf#7": 0.47, "N#2–Hf#8": -0.12, "N#2–Hf#6": 0.29, "N#1–O#4": 1.49, "N#1–Hf#6": 0.17, "N#1–Hf#7": -0.15}, "isotopes_in_r²SCAN": [{"change": "¹⁵N in place of ¹⁴N at N#2 and N#1", "wavenumber_cm⁻¹": 941, "shift_cm⁻¹": -15.2}]}], "light_atoms_in_r²SCAN": [{"atom": "N#2", "neighbours_Å": {"N#1": 1.218, "O#3": 1.307, "Hf#5": 2.121, "Hf#7": 2.735, "Hf#8": 2.913, "Hf#6": 2.931}, "principal_axes": [{"axis": "0.07 -0.85 0.53", "force_constant_eV/Å²": 87.0, "own_wavenumber_cm⁻¹": 1300, "quartiles_cm⁻¹": [570, 1680, 1680]}, {"axis": "-0.65 0.37 0.67", "force_constant_eV/Å²": 56.4, "own_wavenumber_cm⁻¹": 1047, "quartiles_cm⁻¹": [480, 1230, 1230]}, {"axis": "0.76 0.39 0.52", "force_constant_eV/Å²": 10.0, "own_wavenumber_cm⁻¹": 441, "quartiles_cm⁻¹": [250, 410, 540]}]}, {"atom": "N#1", "neighbours_Å": {"N#2": 1.218, "O#4": 1.355, "Hf#6": 2.304, "Hf#7": 2.81}, "principal_axes": [{"axis": "-0.06 -0.80 0.60", "force_constant_eV/Å²": 82.5, "own_wavenumber_cm⁻¹": 1266, "quartiles_cm⁻¹": [520, 1080, 1680]}, {"axis": "-0.63 0.50 0.60", "force_constant_eV/Å²": 43.9, "own_wavenumber_cm⁻¹": 923, "quartiles_cm⁻¹": [390, 1080, 1080]}, {"axis": "0.78 0.34 0.53", "force_constant_eV/Å²": 12.7, "own_wavenumber_cm⁻¹": 497, "quartiles_cm⁻¹": [330, 480, 620]}]}], "bonds_by_method_Å": {"N#1–N#2": {"r²SCAN": 1.218, "HSE06": 1.211, "PBEsol": 1.227, "RPBE": 1.228, "r²SCAN on a shifted 2×2×2 k-mesh": 1.217}}, "host_crystal": {"primitive_cell_Å": ["5.1136 0.0000 -0.0068", "0.0000 5.1816 0.0000", "-0.8647 0.0000 5.2237"], "supercell_matrices": {"96 sites": [[0, 0, -2], [2, 0, 1], [-1, -2, 0]]}}, "run_times": ["r²SCAN relaxation, force constants and local modes, in VASP, in the small cell (98 atoms): 1,768 s on 32 vCPUs (AMD EPYC).", "HSE06 relaxation and displacements, in VASP, in the small cell (98 atoms): 5,263 s on 32 vCPUs (AMD EPYC).", "PBEsol relaxation and displacements, in VASP, in the small cell (98 atoms): 1,136 s on 16 vCPUs (Intel Xeon).", "RPBE relaxation and displacements, in VASP, in the small cell (98 atoms): 1,409 s on 16 vCPUs (Intel Xeon).", "r²SCAN relaxation and displacements, in VASP, in the small cell, on a 2×2×2 k-mesh (98 atoms): 2,692 s on 32 vCPUs (AMD EPYC).", "r²SCAN single point at another spin, in VASP, in the small cell (98 atoms): 218 s on 32 vCPUs (AMD EPYC)."]}